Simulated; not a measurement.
{"subject": "Segregation of Nb to the Σ3 (111)[1-10] symmetric tilt boundary of Mo (bcc)", "series": ["Guests at the Σ3 (111)[1-10] symmetric tilt boundary of Mo (bcc), in which the guest changes", "Nb at the grain boundaries of Mo (bcc), in which the boundary changes", "Nb at the Σ3 (111)[1-10] symmetric tilt boundary of bcc metals, in which the host changes"], "method": "Plane-wave PAW r²SCAN, at a cutoff of 450 eV, with no spin–orbit coupling, zero-point energy or entropy. The periodic cell has 120 sites and one guest for every 0.69 nm² of the boundary, 8.9 Å from its images. Its size is fixed, and its second boundary, whose atoms are held, is 13.9 Å away. The learned potential PET-MAD proposed forms at the boundary from 24 starts. r²SCAN relaxed 7 of those forms, mostly the likeliest to be lowest. The perfect crystal, in a cell of 128 sites, was searched likewise. The starts had the guest both on sites and in holes, and an atom that it replaces goes to the perfect crystal. The boundary has more symmetry than the whole cell, so some of the forms that were relaxed may be near copies. Only the lowest of any that match is listed. A guest beside a vacancy wasn't tried, and a large one may lie lower there. Relaxations ran to 0.015 eV/Å, looser than the program's default, on 6 k-points with a Gaussian smearing of 0.25 eV. Each energy is a single point on 30 k-points, at a smearing of 0.15 eV, with a search for lower electronic states, extrapolated to no smearing. In those the program solves a few k-points and interpolates to the rest, which isn't its default, and the search's trials take a coarser mesh. The other cells' meshes are about as dense. The other methods are such single points on r²SCAN's lowest structures, scaled to their own volume of Mo: PBEsol (300 eV, lengths × 0.9932) and RPBE (300 eV, lengths × 1.008). Neighbours are an element's atoms up to 1.25 times as far as its nearest. A segregation energy is a form's energy less that of the guest's lowest form in the perfect crystal, so a negative one means that the boundary binds it. Whether the guest would dissolve or precipitate isn't tested.", "known_errors": "In our tests on 14 cases in metals, twice the area moved the lowest segregation energy by 0.04 eV on average (6% of the mean size, and at most 0.20 eV), and the change in the work of separation by 0.05 eV on average (5% of the mean size, and at most 0.39 eV). Harder searches on other potentials found a form over 0.05 eV lower, in the bulk or at the boundary, in none of 40 random cases, and on the faces in 1 of 40.", "lab_check": "This sort missed its lab check, of segregation energies in metals. Differences between guests' enthalpies in one metal were off by 0.43 eV, or 139% of their measured size. The median of three of our higher-energy boundaries stood for a polycrystal. Ours is the lowest site's energy at 0 K, while a measurement is made hot, and averages over many sites.", "clean_boundary": {"method": "r²SCAN", "crystal": "bcc", "sigma": 3, "disorientation_deg": 60.0, "energy_J_m2": 2.026, "excess_volume_A": 0.26, "work_of_separation_J_m2": 4.41, "roomiest_hole_radius_A": 2.1, "roomiest_hole_radius_in_the_bulk_A": 1.76, "repeat_in_coincidence_cells": 1, "found_by": "A search of 2,861 trials on interatomic potentials, ranked by the learned PET-MAD, varied the grains' slide, the boundary's number of atoms and its repeat, at the crystal's composition. r²SCAN relaxed the lowest candidates, and this is the lowest of those that ended soundly, or the simplest that ties with it. Another form lies within 3% of its energy."}, "in_the_perfect_crystal": [{"form": "in place of Mo", "r²SCAN": {"site_without_the_guest": {"neighbours": "14 Mo at a mean 2.91 Å", "Voronoi_volume_A3": 15.6}, "guest_to_neighbours_A": {"Mo": [2.75, 2.75, 2.75, 2.75, 2.75, 2.75, 2.75, 2.75, 3.16, 3.16, 3.16, 3.16, 3.16, 3.16]}, "guest_Voronoi_volume_A3": 15.9, "largest_move_of_the_host_A": 0.02, "guest_Bader_charge_e": 0.69}}], "at_the_boundary": [{"form": "in place of Mo, 1.9 Å from the plane", "r²SCAN": {"site_without_the_guest": {"neighbours": "13 Mo at a mean 2.93 Å", "Voronoi_volume_A3": 17.0}, "guest_to_neighbours_A": {"Mo": [2.7, 2.71, 2.71, 2.8, 2.8, 2.8, 2.93, 3.04, 3.16, 3.25, 3.25, 3.25, 3.25]}, "guest_Voronoi_volume_A3": 17.7, "largest_move_of_the_host_A": 0.07, "guest_Bader_charge_e": 0.74, "segregation_energy_eV": -0.08}}, {"form": "in place of Mo, on the plane (the roomiest site)", "r²SCAN": {"site_without_the_guest": {"neighbours": "14 Mo at a mean 3.00 Å", "Voronoi_volume_A3": 18.1}, "guest_to_neighbours_A": {"Mo": [2.77, 2.78, 2.86, 2.88, 2.88, 2.88, 2.95, 2.96, 3.13, 3.14, 3.21, 3.23, 3.3, 3.31]}, "guest_Voronoi_volume_A3": 18.5, "largest_move_of_the_host_A": 0.05, "guest_Bader_charge_e": 0.79, "segregation_energy_eV": -0.06}}, {"form": "in place of Mo, 2.9 Å from the plane", "r²SCAN": {"site_without_the_guest": {"neighbours": "14 Mo at a mean 2.90 Å", "Voronoi_volume_A3": 15.7}, "guest_to_neighbours_A": {"Mo": [2.75, 2.76, 2.76, 2.76, 2.76, 2.76, 2.76, 2.88, 3.05, 3.06, 3.06, 3.17, 3.17, 3.17]}, "guest_Voronoi_volume_A3": 16.0, "largest_move_of_the_host_A": 0.04, "guest_Bader_charge_e": 0.73, "segregation_energy_eV": 0.09}}, {"form": "in place of Mo, 3.8 Å from the plane", "r²SCAN": {"site_without_the_guest": {"neighbours": "14 Mo at a mean 2.90 Å", "Voronoi_volume_A3": 15.4}, "guest_to_neighbours_A": {"Mo": [2.6, 2.74, 2.74, 2.74, 2.75, 2.75, 2.75, 2.76, 3.14, 3.15, 3.15, 3.18, 3.19, 3.19]}, "guest_Voronoi_volume_A3": 15.7, "largest_move_of_the_host_A": 0.03, "guest_Bader_charge_e": 0.68, "segregation_energy_eV": 0.1}}, {"form": "in place of Mo, 1.2 Å from the plane (the tightest site)", "r²SCAN": {"site_without_the_guest": {"neighbours": "10 Mo at a mean 2.77 Å", "Voronoi_volume_A3": 15.4}, "guest_to_neighbours_A": {"Mo": [2.46, 2.64, 2.71, 2.71, 2.72, 2.75, 2.86, 2.95]}, "guest_Voronoi_volume_A3": 16.1, "largest_move_of_the_host_A": 0.08, "guest_Bader_charge_e": 0.44, "segregation_energy_eV": 0.5}}], "lowest_form": {"segregation_energy_eV": {"r²SCAN": -0.08, "PBEsol": -0.06, "RPBE": -0.05}, "agreement": "In r²SCAN and PBEsol the boundary binds the guest. In RPBE the value is within 0.05 eV of zero. They span 0.03 eV, or 38% of the largest."}, "cohesion": {"method": "The cell is parted at the weakest cut that was found for the clean boundary (others may be as weak) by 13 Å of vacuum, with a dipole correction, and relaxed. The change in the work of separation is the guest's energy on the faces less that in its lowest form at the boundary (Rice and Wang's measure), so a positive one strengthens it and a negative one embrittles it. This is ideal brittle parting, with no plasticity, and it matters only as far as the guest gathers there. r²SCAN relaxed 3 of the potential's forms on the faces.", "lab_check": "This sort passed its lab check, of the sign of a guest's effect on cohesion in metals. Most of those measurements are loose, and the size of the change is unchecked.", "with_the_guest_in_its_lowest_form_on_or_just_under_either_face": {"form": "in place of Mo, in the outermost plane of a face", "r²SCAN": {"site_without_the_guest": {"neighbours": "7 Mo at a mean 2.75 Å"}, "guest_to_neighbours_A": {"Mo": [2.57, 2.72, 2.72, 2.72, 2.98, 2.98, 2.99]}, "largest_move_of_the_host_A": 0.04, "guest_Bader_charge_e": 0.43, "change_in_work_function_eV": -0.11, "segregation_energy_eV": -0.12}, "change_in_work_of_separation_eV_per_guest": {"r²SCAN": -0.04, "PBEsol": -0.08, "RPBE": -0.02}, "at_this_coverage": {"r²SCAN": {"J_m2": -0.01, "percent_of_the_clean_work": -0.2}}, "agreement": "In PBEsol it lowers the work of separation of the boundary. In r²SCAN and RPBE the value is within 0.05 eV of zero. They span 0.06 eV, or 75% of the largest."}, "with_the_guest_left_where_that_cut_finds_it": "That cut misses the guest, which stays 1.4 Å under a face."}, "structure": {"about": "The lowest form at the boundary, relaxed in r²SCAN, in Å, from the guest outwards. The boundary is normal to z.", "cell": [[8.912, 0.0, 0.0], [4.456, 7.718, 0.0], [0.0, 0.0, 27.811]], "atoms": "Nb 0.00 0.00 0.00; Mo 2.29 -1.32 -0.57; Mo -2.29 -1.32 -0.57; Mo 0.00 2.65 -0.57; Mo -2.23 1.29 1.08; Mo 0.00 -2.58 1.09; Mo 2.23 1.29 1.09; Mo 0.00 0.00 2.93; Mo -0.07 -2.47 -1.78; Mo 2.18 1.44 -1.77; Mo -2.30 1.44 -1.78; Mo 2.21 -1.27 2.02; Mo 0.00 2.56 2.01; Mo -2.22 -1.27 2.01; Mo -0.11 0.26 -3.72; Mo 2.08 -1.00 -2.98; Mo -2.32 -1.00 -2.99; Mo -0.12 2.81 -3.00; Mo 2.21 -3.86 0.16; Mo -2.22 -3.85 0.17; Mo 4.45 0.02 0.16; Mo 0.00 -2.57 3.81; Mo 2.23 1.29 3.81; Mo -2.23 1.29 3.81; Mo 4.45 2.57 -0.56; Mo -0.12 -2.31 -4.64; Mo -4.46 -2.57 1.13; Mo 4.46 0.00 2.92; Mo 2.23 3.86 2.92; Mo 2.11 1.56 -4.64; Mo 2.23 -1.29 4.74; Mo 0.00 2.58 4.74; Mo -2.23 -1.29 4.74; Mo -4.51 -2.45 -1.72; Mo -2.35 1.56 -4.64; Mo 4.45 2.58 2.02; Mo 2.12 -3.59 -3.68; Mo 0.00 0.00 5.63; Mo -2.35 -3.59 -3.68; Mo 4.34 0.25 -3.68; Mo 4.34 2.84 -2.99; Mo 2.11 -1.02 -5.56; Mo -2.35 -1.02 -5.56; Mo -0.12 2.84 -5.56; Mo -4.46 -2.57 3.81; Mo -0.12 0.27 -6.45; Mo -4.58 -2.30 -4.61; Mo 4.45 2.57 4.74; Mo 2.23 1.28 6.56; Mo -2.23 1.28 6.56; Mo 0.00 -2.57 6.56; Mo 2.23 -3.86 5.64; Mo -2.23 -3.86 5.64; Mo -4.46 0.00 5.64; Mo 4.34 2.84 -5.55; Mo 2.11 -3.58 -6.45; Mo -0.12 -2.30 -7.35; Mo -2.35 -3.58 -6.45; Mo 4.34 0.27 -6.45; Mo 2.11 1.56 -7.35; Mo -2.35 1.56 -7.35; Mo 0.00 2.57 7.46; Mo -2.23 -1.29 7.46; Mo 2.23 -1.29 7.46; Mo 6.68 3.86 2.92; Mo -4.46 -2.57 6.57; Mo 0.00 0.01 8.36; Mo 2.11 -1.01 -8.27; Mo -2.35 -1.01 -8.27; Mo -0.12 2.84 -8.27; Mo -4.57 -2.30 -7.35; Mo 4.46 2.57 7.46; Mo -0.12 0.27 -9.18; Mo 2.22 -3.85 8.36; Mo -2.23 -3.85 8.36; Mo 4.45 0.01 8.36; Mo 2.23 1.29 9.28; Mo -2.23 1.29 9.28; Mo 0.00 -2.57 9.28; Mo 4.34 2.84 -8.27; Mo 2.11 -3.59 -9.18; Mo -2.35 -3.59 -9.18; Mo 4.34 0.27 -9.18; Mo -0.12 -2.30 -10.10; Mo 2.11 1.56 -10.10; Mo -2.35 1.56 -10.10; Mo 2.22 -1.27 10.23; Mo -2.23 -1.27 10.23; Mo -0.01 2.58 10.23; Mo -4.46 -2.57 9.28; Mo 0.00 0.00 10.92; Mo 2.11 -1.01 -11.00; Mo -2.34 -1.01 -11.00; Mo -4.57 -2.30 -10.10; Mo -0.12 2.85 -11.00; Mo 4.45 2.58 10.23; Mo 2.23 -3.85 10.92; Mo -2.23 -3.85 10.92; Mo 4.45 0.00 10.92; Mo -0.11 0.27 -11.89; Mo 4.34 2.85 -11.00; Mo -0.06 -2.43 12.14; Mo 2.17 1.42 12.14; Mo -2.29 1.42 12.14; Mo 2.12 -3.59 -11.89; Mo -2.34 -3.59 -11.89; Mo 4.34 0.27 -11.89; Mo -0.12 -2.30 -12.82; Mo 2.11 1.56 -12.82; Mo -2.34 1.56 -12.82; Mo -4.51 -2.43 12.14; Mo -0.11 0.27 13.35; Mo -4.57 -2.30 -12.82; Mo 2.12 -1.02 -13.76; Mo 2.11 -3.59 13.35; Mo -2.34 -1.02 -13.76; Mo -2.34 -3.59 13.35; Mo 4.34 0.27 13.35; Mo -0.11 2.83 -13.76; Mo 4.34 2.83 -13.76"}, "run_times": ["relaxations with the learned potential PET-MAD, which propose the guest's sites, 3 runs (120 to 128 atoms): 79 to 198 s each on 16 vCPUs (AMD EPYC).", "r²SCAN relaxation, 13 runs (120 to 129 atoms): 177 to 1,059 s each on 8 vCPUs (AMD EPYC, Intel Xeon).", "r²SCAN single point, with a search for lower electronic states, in the DFT code, 2 runs (128 atoms): 340 to 589 s each on 16 vCPUs (AMD EPYC).", "PBEsol stresses of the perfect crystal, for its lattice, in the DFT code (1 atoms): 5 s on 16 vCPUs (AMD EPYC).", "PBEsol single point, with a search for lower electronic states, in the DFT code, 5 runs (120 to 128 atoms): 23 to 38 s each on one H200.", "PBEsol single point, with a search for lower electronic states, in the DFT code, 2 runs (120 to 128 atoms): 144 to 364 s each on 16 vCPUs (AMD EPYC).", "RPBE stresses of the perfect crystal, for its lattice, in the DFT code (1 atoms): 4 s on 16 vCPUs (AMD EPYC).", "RPBE single point, with a search for lower electronic states, in the DFT code, 4 runs (120 to 128 atoms): 23 to 28 s each on one H200.", "RPBE single point, with a search for lower electronic states, in the DFT code, 2 runs (120 to 128 atoms): 100 to 381 s each on 16 vCPUs (AMD EPYC).", "r²SCAN single point, with a search for lower electronic states, in the DFT code, 11 runs (120 atoms): 40 to 62 s each on one H200.", "r²SCAN relaxation, in which at least one calculation stopped for want of memory, 5 runs: 527 to 1,475 s each on 8 vCPUs (AMD EPYC, Intel Xeon).", "r²SCAN relaxation, 3 runs (120 atoms): 15 to 24 s each on one H200.", "r²SCAN relaxation, 2 runs (120 to 121 atoms): 446 to 610 s each on 16 vCPUs (AMD EPYC).", "RPBE single point, with a search for lower electronic states, in the DFT code (120 atoms): 25 s on one H100."]}